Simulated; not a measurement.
{"material": "Fm-3m NbN(100) on R-3c Al₂O₃(01-12)", "family": "metals on semiconductors and insulators", "design": {"substrate": "Al2O3", "film": "NbN", "fit": 1}, "method": "One abrupt interface between two stoichiometric slabs in vacuum, at 0 K, with the film strained to the substrate. Indices are on the axes of each space group's standard setting. Each crystal was relaxed beforehand in r²SCAN+rVV10 in VASP. The learned potential PET-MAD ranked its faces and endings, and with D3 chose the arrangement, and but for magnetic metals and some other magnets set the film's thinning and inner displacements and each slab's far face, which DFT holds as they are. r²SCAN+rVV10 in our DFT code (PAW, 480 eV, dipole correction) relaxed up to 6 Å on each side of the interface, and the same atoms of each slab alone, for up to three pairs of endings. The values are those of the pair with the highest work of separation less the cost of its two cuts, which is the potential's less what the bare slabs gain in DFT. Band edges are those of the unstrained bulk crystals in HSE06, plus any spin–orbit shift from r²SCAN in VASP, lined up by the atoms' potentials in each slab's middle, and followed to the interface along any field there.", "check_against_measurements": {"summary": "The barriers were compared with published measurements on 249 pairs, whatever face was measured and with a pair's two barriers related by its measured gap, and were 0.45 eV off for electrons and 0.53 for holes (root mean square), with the largest misses on wide gaps. Their differences between two substrates under one metal beat predicting none, though for electrons only narrowly without the gaps of over 5 eV, but those between two metals on one substrate didn't: they were 0.44 eV off against 0.38, though 70% of those measured at 0.2 eV or more had the right sign. The works were compared with those of 62 pairs, mostly from liquid drops on ceramics or glass and then raised by 28% (the median by which the solid metals' calculated surface energies exceed their liquids' measured surface tensions), and were 0.76 J/m² too high on average, most of all on nitrides, SiC and diamond, and their differences were worse than predicting none (1.04 against 0.54 J/m²). The dipole is unchecked. Where two metals' barriers were calculated to differ by 0.65 eV or more, the measured difference was typically a third of that, so a ranking of metals is the calculation's, and may not hold in real contacts. The 25 electron barriers that were calculated at 0.6 eV or less, with 1.5 eV or more for holes, were 0.5 eV too low on average. About a fifth of the library was added after this comparison: most of its magnets, ordered alloys and semimetals, every crystal of over 24 atoms, and those with Pr, Nd or a noble gas. Eleven electron barriers with those metals, seven of them Cr's, were then 0.77 eV off, or 0.43 without Cr on BN, which was 2.2 eV too low. Three more were stopped unfinished.", "properties": {"electron barrier": {"bar": "missed, with an error in a change of substrate of 0.63 eV, against a bar of 0.40 and 1.31 for predicting no change", "least_change_taken_as_resolved": "0.65 eV"}, "hole barrier": {"bar": "missed, with an error in a change of substrate of 0.80 eV, against a bar of 0.40 and 1.71 for predicting no change", "least_change_taken_as_resolved": "0.8 eV"}}, "failed": {"a barrier's change between two metals on one substrate": "an error of 0.44 eV, against a bar of 0.40 and 0.38 for predicting no change", "work of separation": "an error in a change of 1.04 J/m², against a bar of 0.45 and 0.54 for predicting no change"}}, "known_limit": "Against measurements of liquid metals on crystals with a gap, this method's works of separation did worse than predicting no change. They are those of ideal, clean faces, and can be many times the measured ones, above all on diamond, SiC and nitrides. Our DFT code often warns that a k-mesh, which is shifted off Γ, lacks the crystal's symmetry. For 107 bulk crystals with that warning, the HSE06 gaps were within 0.1 eV of VASP's. Its effect on the slabs is untested.", "warnings": ["Nothing tests how far the two crystals would react in time, or whether this interface could be grown. Other faces, endings or oxygen contents can give very different values."], "substrate": {"formula": "Al2O3", "space_group": "R-3c", "lattice_lengths_A": [4.749, 4.749, 12.952], "face": "(01-12)", "cells_in_the_ending": 1, "outer_planes_before_relaxing": "O₂, Al₂ at 0.4 Å, O₂ at 1.1 Å, Al₂ at 1.8 Å", "on_the_relaxed_bare_face": "each element's outermost atom lies at a depth of 0.0 Å for O and 0.4 Å for Al", "hse06_gap_eV": 8.2, "r2scan_rvv10_gap_without_spin_orbit_coupling_eV": 7.18, "spin_orbit_coupling_included": false, "bare_ionisation_energy_eV": 8.26, "bare_electron_affinity_eV": 0.06}, "film": {"formula": "NbN", "space_group": "Fm-3m", "lattice_lengths_A": [4.404, 4.404, 4.404], "face": "(100)", "cells_in_the_ending": 1, "outer_planes_before_relaxing": "NbN, NbN at 2.2 Å", "on_the_relaxed_bare_face": "each element's outermost atom lies at a depth of 0.0 Å for N and 0.4 Å for Nb", "note": "The lattice lengths are the unstrained crystal's, and the bare levels the strained film's.", "bare_work_function_eV": 3.1}, "fit": "5 cells of NbN(100) on 2 of Al₂O₃(01-12), with [031] along [20-2-1], in 48.6 Å² and 160 atoms; the film is strained by +3.9% and −3.6% in the plane and +0.3% along its normal", "values": {"electron_barrier_eV": 3.59, "hole_barrier_eV": 4.6, "work_of_separation_J_per_m2": 1.23, "shortest_distance_across_A": 2.09, "interface_dipole_eV": -0.56}, "standard_errors": {}, "definitions": {"electron_barrier_eV": "The substrate's conduction edge less the Fermi level.", "hole_barrier_eV": "The Fermi level less the substrate's valence edge.", "work_of_separation_J_per_m2": "The energy to part the interface into two relaxed slabs, with the film still strained.", "shortest_distance_across_A": "The shortest distance between an atom of the substrate and one of the film.", "interface_dipole_eV": "How far joining raises the film's levels against the substrate's, from where a common vacuum level puts them."}, "search": ["the learned potential PET-MAD, with D3's dispersion, relaxed 32 placings, and has a work of separation of 1.06 J/m² for this one", "Al₂O₃ ends, before relaxing and in one cell of its face, in O₂, Al₂ at 0.4 Å, O₂ at 1.1 Å, Al₂ at 1.8 Å", "NbN ends, before relaxing and in one cell of its face, in NbN, NbN at 2.2 Å"], "other_endings": [], "bonding": "shortest distance across 2.09 Å (N–Al, the film's atom first); contacts within 1.17 times their covalent radii and 0.7 Å of both atoms' shortest: N–Al 4.1 per nm² at 2.09–2.10 Å, Nb–O 4.1 per nm² at 2.22–2.26 Å, Nb–Al 4.1 per nm² at 3.11–3.13 Å", "structure": {"cell_A": [[4.749, 5.115, 0.0], [-4.749, 5.115, 0.0], [0.0, 0.0, 43.2]], "symbols": "O O Al Al O O Al Al O O O O Al Al O O Al Al O O O O Al Al O O Al Al O O O O Al Al O O Al Al O O O O Al Al O O Al Al O O O O Al Al O O Al Al O O O O Al Al O O Al Al O O O O Al Al O O Al Al O O O O Al Al O O Al Al O O O O Al Al O O Al Al O O Nb N Nb N Nb N Nb N Nb N Nb N Nb N Nb N Nb N Nb N Nb N Nb N Nb N Nb N Nb N Nb N Nb N Nb N Nb N Nb N Nb N Nb N Nb N Nb N Nb N Nb N Nb N Nb N Nb N Nb N", "substrate_atoms": 100, "positions_from_the_learned_potential_A": [[-1.61, 6.13, 6.91], [-0.77, 8.69, 6.91], [-0.13, 5.24, 7.32], [-2.24, 7.79, 7.32], [1.44, 4.15, 7.82], [0.93, 1.6, 7.82], [-2.39, 5.59, 8.6], [0.02, 3.03, 8.6], [4.01, 4.85, 9.05], [-1.64, 7.41, 9.05], [0.74, 3.12, 10.33], [-3.11, 5.68, 10.32], [-2.37, 7.46, 10.71], [-0.0, 10.02, 10.71], [-0.92, 6.35, 11.42], [3.29, 3.79, 11.42], [0.0, 2.68, 12.13], [-2.37, 5.23, 12.13], [1.65, 1.91, 12.48], [0.73, 4.47, 12.48], [-1.65, 5.32, 13.83], [-0.73, 7.88, 13.83], [-0.0, 9.67, 14.18], [-2.37, 7.11, 14.18], [1.45, 3.44, 14.89], [-3.83, 6.0, 14.89], [2.37, 4.88, 15.6], [0.0, 2.32, 15.6], [-0.73, 9.23, 15.95], [-1.65, 6.67, 15.95], [0.73, 2.41, 17.3], [1.65, 4.97, 17.3], [-2.37, 6.76, 17.65], [-0.0, 9.32, 17.65], [-0.92, 5.64, 18.36], [-1.45, 8.19, 18.37], [0.01, 1.97, 19.03], [2.38, 4.52, 19.06], [-3.11, 6.32, 19.45], [0.73, 3.77, 19.45], [3.15, 4.55, 20.72], [-0.7, 7.13, 20.81], [0.04, 8.92, 21.16], [-2.34, 6.36, 21.17], [1.48, 2.68, 21.95], [-3.83, 5.28, 21.97], [2.48, 4.2, 22.39], [-0.11, 1.67, 22.36], [-0.76, 8.45, 22.96], [-1.54, 5.81, 22.98], [3.14, 6.13, 6.91], [-0.77, 3.57, 6.91], [4.61, 5.24, 7.32], [-2.24, 2.68, 7.32], [-3.3, 4.15, 7.82], [0.93, 6.71, 7.82], [2.36, 5.59, 8.6], [0.02, 8.15, 8.6], [-0.73, 4.85, 9.05], [-1.64, 2.29, 9.05], [0.74, 8.23, 10.33], [1.64, 5.68, 10.32], [2.38, 7.46, 10.71], [-0.0, 4.91, 10.71], [-0.92, 1.23, 11.42], [-1.45, 3.79, 11.42], [0.0, 7.79, 12.13], [2.37, 5.23, 12.13], [1.65, 7.02, 12.48], [-4.02, 4.47, 12.48], [3.1, 5.32, 13.83], [-0.73, 2.76, 13.83], [-0.0, 4.55, 14.18], [2.37, 7.11, 14.18], [1.45, 8.55, 14.89], [0.92, 6.0, 14.89], [-2.37, 4.88, 15.6], [0.0, 7.44, 15.6], [-0.73, 4.11, 15.95], [3.1, 6.67, 15.95], [0.73, 7.53, 17.3], [-3.1, 4.97, 17.3], [2.37, 6.76, 17.65], [-0.0, 4.2, 17.65], [3.83, 5.64, 18.35], [-1.46, 3.09, 18.35], [-0.01, 7.08, 19.08], [-2.38, 4.53, 19.06], [1.64, 6.31, 19.45], [0.74, 8.86, 19.45], [-1.69, 4.63, 20.75], [-0.74, 2.03, 20.67], [-0.08, 3.89, 21.13], [2.35, 6.44, 21.12], [1.42, 7.83, 21.96], [0.94, 5.24, 21.9], [-2.38, 4.18, 22.7], [0.02, 6.69, 22.67], [-0.81, 3.3, 22.76], [3.1, 5.95, 22.77], [-3.18, 4.03, 36.02], [0.62, 0.96, 36.29], [0.62, 0.97, 34.1], [-3.18, 4.04, 33.91], [-3.18, 4.03, 31.74], [0.62, 0.96, 31.74], [0.6, 1.34, 29.62], [-3.17, 4.36, 29.47], [-3.16, 4.28, 27.09], [0.71, 1.16, 27.44], [0.68, 1.16, 25.36], [-3.07, 4.21, 24.73], [-0.33, 3.01, 36.02], [-1.28, 5.05, 36.29], [-1.28, 5.06, 34.1], [-0.33, 3.02, 33.91], [-0.33, 3.01, 31.74], [-1.28, 5.05, 31.74], [-1.27, 5.44, 29.62], [-0.33, 3.42, 29.61], [-0.33, 3.11, 27.43], [-1.22, 5.19, 27.4], [-1.35, 5.49, 25.17], [-0.29, 3.21, 25.32], [0.62, 6.07, 36.02], [-0.33, 8.12, 36.29], [-0.33, 8.13, 34.1], [0.62, 6.08, 33.91], [0.62, 6.08, 31.74], [-0.33, 8.12, 31.74], [-0.31, 8.44, 29.64], [0.64, 6.43, 29.43], [0.57, 6.4, 27.09], [-0.34, 8.46, 27.4], [-0.35, 8.47, 25.16], [0.63, 6.38, 24.67], [3.47, 5.05, 36.02], [2.52, 7.1, 36.29], [2.52, 7.11, 34.1], [3.47, 5.06, 33.91], [3.47, 5.05, 31.74], [2.52, 7.1, 31.74], [2.57, 7.42, 29.61], [3.49, 5.37, 29.54], [3.49, 5.4, 27.3], [2.46, 7.4, 27.35], [2.61, 7.16, 25.2], [3.5, 5.25, 25.16], [-2.23, 7.1, 36.02], [1.57, 4.03, 36.29], [1.57, 4.04, 34.1], [-2.23, 7.11, 33.91], [-2.23, 7.1, 31.74], [1.57, 4.03, 31.74], [1.57, 4.42, 29.66], [-2.24, 7.48, 29.53], [-2.11, 7.24, 27.3], [1.59, 4.27, 27.41], [1.49, 4.35, 25.39], [-2.3, 7.48, 25.15]], "relaxed_positions_A": [[-1.61, 6.13, 6.91], [-0.77, 8.69, 6.91], [-0.13, 5.24, 7.32], [-2.24, 7.79, 7.32], [1.44, 4.15, 7.82], [0.93, 1.6, 7.82], [-2.39, 5.59, 8.6], [0.02, 3.03, 8.6], [4.01, 4.85, 9.05], [-1.64, 7.41, 9.05], [0.74, 3.12, 10.33], [-3.11, 5.68, 10.32], [-2.37, 7.46, 10.71], [-0.0, 10.02, 10.71], [-0.92, 6.35, 11.42], [3.29, 3.79, 11.42], [0.0, 2.68, 12.13], [-2.37, 5.23, 12.13], [1.65, 1.91, 12.48], [0.73, 4.47, 12.48], [-1.65, 5.32, 13.83], [-0.73, 7.88, 13.83], [0.0, 9.67, 14.18], [-2.37, 7.11, 14.18], [1.45, 3.44, 14.89], [-3.83, 6.0, 14.89], [2.37, 4.88, 15.6], [0.0, 2.32, 15.6], [-0.73, 9.23, 15.95], [-1.65, 6.67, 15.95], [0.73, 2.41, 17.3], [1.65, 4.97, 17.3], [-2.37, 6.76, 17.65], [0.0, 9.32, 17.65], [-0.92, 5.65, 18.35], [-1.45, 8.19, 18.36], [0.01, 1.97, 19.04], [2.38, 4.52, 19.07], [-3.11, 6.32, 19.45], [0.73, 3.77, 19.44], [3.14, 4.56, 20.74], [-0.71, 7.13, 20.81], [0.04, 8.91, 21.17], [-2.34, 6.36, 21.18], [1.48, 2.69, 21.93], [-3.84, 5.28, 21.97], [2.48, 4.2, 22.44], [-0.11, 1.69, 22.36], [-0.75, 8.42, 22.97], [-1.55, 5.81, 22.97], [3.14, 6.13, 6.91], [-0.77, 3.57, 6.91], [4.61, 5.24, 7.32], [-2.24, 2.68, 7.32], [-3.3, 4.15, 7.82], [0.93, 6.71, 7.82], [2.36, 5.59, 8.6], [0.02, 8.15, 8.6], [-0.73, 4.85, 9.05], [-1.64, 2.29, 9.05], [0.74, 8.23, 10.33], [1.64, 5.68, 10.32], [2.38, 7.46, 10.71], [-0.0, 4.91, 10.71], [-0.92, 1.23, 11.42], [-1.45, 3.79, 11.42], [0.0, 7.79, 12.13], [2.37, 5.23, 12.13], [1.65, 7.02, 12.48], [-4.02, 4.47, 12.48], [3.1, 5.32, 13.83], [-0.73, 2.76, 13.83], [0.0, 4.55, 14.18], [2.37, 7.11, 14.18], [1.45, 8.55, 14.89], [0.92, 6.0, 14.89], [-2.37, 4.88, 15.6], [0.0, 7.44, 15.6], [-0.73, 4.11, 15.95], [3.1, 6.67, 15.95], [0.73, 7.53, 17.3], [-3.1, 4.97, 17.3], [2.37, 6.76, 17.65], [0.0, 4.2, 17.65], [3.83, 5.64, 18.35], [-1.46, 3.09, 18.34], [-0.01, 7.08, 19.08], [-2.38, 4.53, 19.06], [1.64, 6.31, 19.45], [0.74, 8.86, 19.45], [-1.69, 4.63, 20.74], [-0.74, 2.04, 20.67], [-0.07, 3.89, 21.13], [2.35, 6.43, 21.13], [1.42, 7.83, 21.95], [0.95, 5.24, 21.89], [-2.38, 4.16, 22.7], [0.01, 6.68, 22.67], [-0.79, 3.33, 22.76], [3.11, 5.97, 22.79], [-3.15, 3.89, 36.03], [0.65, 0.82, 36.3], [0.65, 0.83, 34.11], [-3.15, 3.9, 33.92], [-3.15, 3.89, 31.75], [0.65, 0.82, 31.75], [0.58, 1.1, 29.64], [-3.22, 4.24, 29.39], [-3.24, 4.16, 27.1], [0.63, 1.05, 27.42], [0.67, 0.94, 25.31], [-3.08, 4.14, 24.68], [-0.3, 2.87, 36.03], [-1.25, 4.91, 36.3], [-1.25, 4.92, 34.11], [-0.3, 2.88, 33.92], [-0.3, 2.87, 31.75], [-1.25, 4.91, 31.75], [-1.29, 5.27, 29.63], [-0.34, 3.18, 29.6], [-0.36, 2.99, 27.41], [-1.27, 5.05, 27.43], [-1.33, 5.41, 25.18], [-0.32, 3.09, 25.31], [0.65, 5.94, 36.03], [-0.3, 7.98, 36.3], [-0.3, 7.99, 34.11], [0.65, 5.95, 33.92], [0.65, 5.94, 31.75], [-0.3, 7.98, 31.75], [-0.39, 8.42, 29.65], [0.56, 6.34, 29.43], [0.56, 6.22, 27.19], [-0.4, 8.32, 27.38], [-0.38, 8.39, 25.16], [0.58, 6.35, 24.65], [3.5, 4.91, 36.03], [2.55, 6.96, 36.3], [2.55, 6.97, 34.11], [3.5, 4.92, 33.92], [3.5, 4.91, 31.75], [2.55, 6.96, 31.75], [2.43, 7.41, 29.67], [3.39, 5.34, 29.52], [3.4, 5.28, 27.27], [2.42, 7.31, 27.41], [2.6, 7.09, 25.22], [3.42, 5.12, 25.1], [-2.2, 6.96, 36.03], [1.6, 3.89, 36.3], [1.6, 3.9, 34.11], [-2.2, 6.97, 33.92], [-2.2, 6.96, 31.75], [1.6, 3.89, 31.75], [1.53, 4.33, 29.66], [-2.28, 7.31, 29.55], [-2.16, 7.09, 27.31], [1.55, 4.13, 27.42], [1.37, 4.34, 25.34], [-2.34, 7.39, 25.2]], "largest_force_eV_per_A": 0.057}, "run_times": ["structure search with the learned potential PET-MAD and D3 (160 atoms): 440 s on 16 vCPUs (AMD EPYC).", "r²SCAN+rVV10 potentials and edges of a bulk crystal in our DFT code (10 atoms): 8 s on 16 vCPUs (AMD EPYC).", "HSE06 band edges of a bulk crystal in our DFT code (10 atoms): 20 s on 16 vCPUs (Intel Xeon).", "r²SCAN+rVV10 relaxation of a slab in our DFT code, 5 runs (60 to 160 atoms): 73 to 693 s each on 16 vCPUs (AMD EPYC, Intel Xeon).", "r²SCAN+rVV10 single point of a slab in our DFT code, 3 runs (60 to 160 atoms): 72 to 489 s each on 16 vCPUs (AMD EPYC, Intel Xeon)."]}